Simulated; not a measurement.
{"reaction": "MoCp(CO)(NO) + H2O → MoHCp(OH)(CO)(NO)", "what": "Oxidative addition in the gas: the metal inserts into the O–H bond of H2O.", "abbreviations": {"Cp": "cyclopentadienyl, C5H5"}, "about": "One reaction of two uncharged molecules in the gas. The first is a precursor for atomic layer or chemical vapour deposition, a fragment of one or the product of its earlier exchanges, and the other a co-reactant, etchant, by-product or radical that it may meet. Such reactions run where doses overlap, and are only analogues of those on a surface. The reaction was listed by rule, so the same pair may react faster in another way, and its molecules may never have been made. Each is taken as a monomer, though some, such as BH3 and many of Al's, dimerise. Formulas show which atoms are joined, and no multiple bonds.", "method": {"program": "PySCF 2.15.1, in Gaussian basis sets with density fitting. Elements beyond Kr have scalar-relativistic core potentials, and lighter ones no relativity.", "search": "The learned potential OrbMol-v2 searched each molecule's shapes, conformers and spins. It sought the path from random guesses with the bonds half made, and by drawing the free molecules together, and followed each saddle down on both sides. Isomers of one complex are taken to interconvert freely.", "structures": "The lowest few forms of each molecule and the lowest path's saddles were relaxed in ωB97X-D3(BJ), in def2-TZVP with def2-SVP on C and H. So were that path's intermediates, and the reactants' complex and the deepest one where the potential binds them by over 34 kJ/mol, in one whole spin. That functional also gave the harmonic vibrations (by finite differences), the dipoles, the Mayer bond orders and the Hirshfeld charges, whose free atoms are spherical, spin-restricted Hartree–Fock ones. A structure that is marked as repeated is ωB97X-V's instead, as are its vibrations.", "energies": "Single points on those structures in def2-TZVPD, with no counterpoise correction. ωB97M-V is the main method, and each molecule has the spin that is lowest in it. Open shells are unrestricted, and so is a singlet saddle, pair's complex or molecule with a partly filled d shell, where ωB97X-D3(BJ) finds that lower. Those states were tested for stability only in that functional, from which the others start. The d⁰ molecules of Cr, Ru and Os were tested too, unless a doubt says otherwise, but are taken as open shells only where all four functionals prefer that by 8 kJ/mol or more, since exact exchange favours it. Other singlet molecules are restricted and untested. r²SCAN has no exact exchange, and usually puts barriers too low. Spin–orbit coupling is left out, but for the levels of free O, OH and halogen atoms, which are from separate first-order PBE0 runs in our DFT code.", "CCSD(T)": "On restricted Hartree–Fock orbitals with a frozen core, in def2-TZVPP, plus MP2's change on going to def2-QZVPP. It isn't extrapolated to a complete basis. Transition metals' outer s and p shells, and the d shells of Ga to Br and In to I, are correlated in these valence bases with no counterpoise correction, which overbinds their saddles and complexes (by up to 26 kJ/mol, or 39%, in a few tests in MP2).", "thermal_terms": "Ideal gases at 1 bar, of rigid rotors with unscaled harmonic vibrations, each in one conformer. The entropy of modes under about 100 cm⁻¹ is damped by Grimme's formula. All the methods share these terms.", "rates": "Transition-state theory from the free reactants over each saddle, with Eckart's tunnelling. That is in series with their meeting, as hard spheres 5 Å across, and with the products' parting, by detailed balance with such a meeting (or for a single product, with its falling apart at kT/h). They're forward rates, in the limit of high pressure, with any complex in a steady state. An error of 10 kJ/mol changes one eightfold at 300 °C. The shared entropies' error can be tenfold too, and isn't in the spread."}, "known_errors": ["Against measurements on small molecules, ωB97M-V missed three of our five marks. Its reaction enthalpies are off by 7 kJ/mol on average (8%) in 27 cases with no transition metal, which passed, and by 20 (24%) in 14 with one, which missed. Its 16 rates of abstraction are off threefold on average, which passed. Its 12 other rates are off twentyfold, and their changes between like cases by 106%, which missed. The worst are its only two of transition metals: Ti(NMe2)4 with NH3 is ten million times too slow, for no known reason, and Fe(CO)4 with H2, which changes spin, 20,000 times too fast. Its 20 activation energies are off by 7 kJ/mol (42%), which missed. In that order CCSD(T), which lacks that Ti case, is off by 6%, 16%, elevenfold, eightfold and 21%. Four more cases have no calculated rate. Nearly all the rates are of silanes and germanes, and none is of Mo, W, Ru, Rh or Ir, nor of an exchange between centres, a silylation, an addition to an oxo or a transfer of O.", "In 47 random cases with a rate, most of them small, a separate search from other random starts gave one over ten times higher in 1 (2%), by 300,000 times, and over ten times lower in 2.", "DFT refines only the potential's lowest saddle for a stage, unless that fails. "], "molecules": {"MoCp(CO)(NO)": {"repeated": "So it was repeated in ωB97X-V, which gave any structure and vibrations here. ", "spin": "singlet", "other_spins_over_it_kJ_mol": {"triplet": {"ωB97M-V": 16.7, "PW6B95-D3(BJ)": 25.8, "PBE0-D3(BJ)": 17.0, "r²SCAN-D4": 19.1}}, "charges_e": ["Mo +0.43"], "dipole_D": 4.11, "symmetry_number": 1}, "H2O": {"spin": "singlet", "reacting_bonds": ["O–H 0.96 Å, order 1.00"], "dipole_D": 2.05, "symmetry_number": 2}, "MoHCp(OH)(CO)(NO)": {"spin": "singlet", "reacting_bonds": ["Mo–O 2.03 Å, order 0.98", "Mo–H 1.70 Å, order 0.79"], "charges_e": ["Mo +0.50"], "dipole_D": 2.63, "symmetry_number": 1}}, "the_parted_bond_in_the_product": "O–H 3.49 Å, order 0.00", "reaction_enthalpy_at_298_K_kJ_mol": {"ωB97M-V": -73.8, "PW6B95-D3(BJ)": -66.8, "PBE0-D3(BJ)": -69.1, "r²SCAN-D4": -89.0, "CCSD(T)": -76.2, "range": "22.2 kJ/mol, 30% of their mean size", "signs": "agree"}, "of_which_zero_point_kJ_mol": 2.4, "reaction_entropy_at_298_K_J_mol_K": -150.7, "ωB97M-V_reaction_free_energy_at_1_bar_kJ_mol": {"100 °C": -17.4, "200 °C": -2.2, "300 °C": 12.7, "400 °C": 27.5}, "paths": [{"whole_spin": "singlet", "tries": 288, "path": "The lowest found. A lower one may exist.", "stages": [{"saddle_between": "the reactants' complex and the product, by descents in DFT", "imaginary_mode_cm-1": "1267i", "enthalpy_over_the_free_reactants_at_298_K_kJ_mol": {"ωB97M-V": 8.8, "PW6B95-D3(BJ)": 6.2, "PBE0-D3(BJ)": -6.1, "r²SCAN-D4": -24.1, "CCSD(T)": 1.6, "range": "32.9 kJ/mol, 351% of their mean size", "signs": "differ"}, "of_which_zero_point_kJ_mol": -1.9, "entropy_at_298_K_J_mol_K": -155.7, "parting": ["O–H 1.46 Å, order 0.27"], "forming": ["Mo–O 2.13 Å, order 0.63", "Mo–H 1.73 Å, order 0.47"], "other_bonds_between_the_two": ["C–H 1.68 Å, order 0.23"], "charge_on_the_first_reactants_atoms_e": 0.14, "structure_Å": "Mo 0.00 0.00 0.00; C 1.69 1.61 -0.54; H 2.69 1.48 -0.14; C 0.62 2.29 0.10; H 0.67 2.83 1.04; C -0.54 2.16 -0.73; H -1.53 2.57 -0.52; C -0.18 1.39 -1.87; H -0.84 1.13 -2.70; C 1.21 1.05 -1.75; H 1.79 0.48 -2.47; C -0.72 -1.50 -0.99; O -1.16 -2.37 -1.62; N -1.30 -0.12 1.20; O -2.21 -0.07 1.93; O 1.59 -1.06 0.94; H 1.38 -1.23 1.87; H 0.56 -1.64 0.09"}], "lowest_complexes_found": [{"what": "the reactants' complex", "enthalpy_over_the_free_reactants_at_298_K_kJ_mol": {"ωB97M-V": -94.6, "PW6B95-D3(BJ)": -88.4, "PBE0-D3(BJ)": -91.9, "r²SCAN-D4": -96.4, "range": "8.0 kJ/mol, 9% of their mean size", "signs": "agree"}, "entropy_at_298_K_J_mol_K": -140.7, "parting": ["O–H 0.97 Å, order 0.96"], "forming": ["Mo–O 2.27 Å, order 0.34", "Mo–H 2.74 Å, order 0.00"], "charge_on_the_first_reactants_atoms_e": -0.21}]}], "rates": {"°C": [100, 200, 300, 400], "log10_rate_constant_cm3_per_molecule_and_s": {"ωB97M-V": [-15.4, -15.1, -14.8, -14.6], "PW6B95-D3(BJ)": [-15.1, -14.8, -14.6, -14.4], "PBE0-D3(BJ)": [-13.7, -13.7, -13.6, -13.6], "r²SCAN-D4": [-11.2, -11.7, -12.0, -12.2], "CCSD(T)": [-14.5, -14.3, -14.2, -14.1], "range": [4.2, 3.4, 2.8, 2.4]}, "ωB97M-V_log10_chance_per_collision": [-6.1, -5.9, -5.6, -5.4], "ωB97M-V_limited_at_300_°C_by": "a saddle", "ωB97M-V_tunnelling_factor_at_the_highest_saddle": [2.4, 1.8, 1.5, 1.3]}, "doubts": ["A single product has to lose its energy in collisions, so at a reactor's low pressure the rate can be far lower, or the product may fall apart in another way.", "Some of these results are doubtful; see the notes after them."], "notes_on_the_results": {"doubts": ["The product's values are for its lowest isomer, whose new ligands are 139° apart. The path may end in a higher isomer that has them side by side, and no way between the two was sought."]}, "run_times": ["search over shapes, conformers and spins, with the learned potential OrbMol-v2, 3 runs (3 to 18 atoms): 13 to 175 s each on 4 vCPUs (AMD EPYC, Intel Xeon).", "ωB97X-D3(BJ) relaxations and vibrations, and single points in four functionals, in PySCF, 2 runs (15 to 18 atoms): 5,274 to 7,972 s each on 8 vCPUs (AMD EPYC).", "ωB97X-D3(BJ) relaxations and vibrations, and single points in four functionals, in PySCF (3 atoms): 18 s on 4 vCPUs (AMD EPYC).", "search for a reaction's path, with the learned potential OrbMol-v2, 3 runs (18 atoms): 501 to 823 s each on 16 vCPUs (AMD EPYC).", "ωB97X-D3(BJ) saddle search and vibrations, and single points in four functionals, in PySCF (18 atoms): 3,681 s on 8 vCPUs (AMD EPYC).", "ωB97X-D3(BJ) relaxation of a complex, its vibrations, and single points in four functionals, in PySCF (18 atoms): 5,011 s on 8 vCPUs (AMD EPYC).", "CCSD(T) in a triple-zeta basis, and MP2 in that and a quadruple-zeta one, in PySCF, 3 runs (15 to 18 atoms): 3,313 to 11,070 s each on 32 vCPUs (AMD EPYC).", "ωB97X-V relaxations and vibrations, and single points in four functionals, in PySCF (15 atoms): 2,384 s on 32 vCPUs (AMD EPYC).", "CCSD(T) in a triple-zeta basis, and MP2 in that and a quadruple-zeta one, in PySCF (3 atoms): 5 s on 4 vCPUs (AMD EPYC)."]}